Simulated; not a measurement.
{"formula": "La3TcO7", "space_group": "Cmcm", "property": "a calculation that gave no result", "of": {"calculation": "magnetocrystalline anisotropy", "settings": {"functional": "r2SCAN", "self-consistent": false}}, "method": {"name": "magnetocrystalline anisotropy, for the crystal as relaxed in r²SCAN", "program": "dft"}, "notes": ["The remaining notes are on the crystal's structure and ground state.", "r²SCAN can choose the wrong magnetic order, or give one to a crystal that really has none."], "caution": "The crystal's structure or ground state is in some doubt; see the notes after the results.", "structure": {"cell": {"a": 11.15, "b": 7.433, "c": 7.728}, "sites": [["La", "4a", 0, 0, 0], ["La", "8g", 0.2189, 0.3148, 0.25], ["Tc", "4b", 0, 0.5, 0], ["O", "4c", 0, 0.4247, 0.25], ["O", "8g", 0.1299, 0.0295, 0.25], ["O", "16h", 0.1232, 0.3181, 0.5393]], "relaxed_in": "r²SCAN", "starting_structure": "a guess, made by putting other elements into another crystal's structure, and relaxing or resizing it with learned potentials"}, "ground_state": {"method": "r²SCAN", "program": "dft", "energy_above_hull_meV_per_atom": 6, "magnetic_order": "antiferromagnetic"}, "notes_on_the_results": {"notes": ["The anisotropy is not settled, since the spins' response to spin–orbit coupling could not be solved in second variation. Self-consistent runs, which don't need that response, weren't made.", "The remaining notes are on the crystal's structure and ground state.", "Without a U, the gap in r²SCAN of a compound with moments on an open d shell can be several times too narrow."]}, "run_times": {"this_calculation": ["r²SCAN single point with force-theorem magnetic anisotropy, stopped by an error (22 atoms, 48 k-points, spin-polarised): 53 s on 16 vCPUs (Intel Xeon).", "r²SCAN single point (22 atoms, 48 k-points, spin-polarised): 42 s on 16 vCPUs (Intel Xeon).", "pymatgen, Ewald sums of magnetic dipoles: 1 s on 4 vCPUs (AMD EPYC).", "Together these used 25 vCPU-minutes."]}}